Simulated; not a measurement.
{"series": "Pairs of N on a site of O with a defect on a site of Ga in crystalline InGaZnO4 with Ga and Zn ordered, at the charge +1", "what_changes": "the partner", "about": "These values are gathered from the members' own records, and the series may have further members that aren't given here. A pair of members is compared in the methods that have both. The methods disagree on it if two put it in opposite orders, each by more than any stated margin, and it's otherwise too close to tell if one is within that margin. Signs are counted likewise. A percentage is null where the mean size is within the margin. Agreement between methods doesn't show that they're right.", "quantities": [{"quantity": "the relaxation volume with the Fermi level tied to the conduction band's edge, in Å³", "methods_and_checks": ["Plane-wave PAW DFT, from supercells' stresses, with each method on its own lattice. Against measurements, and as a share of their mean size, HSE06 missed the volumes of 12 dopants in Si, Ge, GaAs and diamond by 20% on average, the pressure shifts of 16 levels in Si, Ge, GaAs and InP by 19%, and the traceless dipoles of 6 defects in Si and diamond by 26%, with every clear sign right. Most of those levels' shifts are largely the band's own. No other host was checked, and so no oxide or nitride."], "members": [{"member": "Si on a site of Ga", "HSE06": 3.8, "DD-r²SCAN": 3.8, "r²SCAN": 2.9}, {"member": "Sn on a site of Ga", "HSE06": 15.6, "DD-r²SCAN": 15.2, "r²SCAN": 14.5}], "agreement": {"margin": 0.7, "all methods": {"on_each_member's_sign": {"agree": 2, "disagree": 0}, "on_each_pair's_order": {"agree": 1, "disagree": 0}}, "DD-r²SCAN against HSE06": {"on_each_member's_sign": {"agree": 2, "disagree": 0}, "on_each_pair's_order": {"agree": 1, "disagree": 0}, "mean_difference": -0.2, "mean_absolute_difference_as_percent_of_the_mean_size": 2.1, "mean_absolute_difference_in_changes_between_members_as_percent_of_their_mean_size": 3.4}, "r²SCAN against HSE06": {"on_each_member's_sign": {"agree": 2, "disagree": 0}, "on_each_pair's_order": {"agree": 1, "disagree": 0}, "mean_difference": -1.0, "mean_absolute_difference_as_percent_of_the_mean_size": 10.3, "mean_absolute_difference_in_changes_between_members_as_percent_of_their_mean_size": 1.7}}}]}